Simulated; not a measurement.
{"material": "R-3m CaGa₂As₂(11-20) on Pnnm In₄Te₃(010)", "family": "junctions of semiconductors and insulators", "design": {"substrate": "In4Te3", "film": "CaGa2As2", "fit": 1}, "method": "One abrupt interface between two stoichiometric slabs in vacuum, at 0 K, with the film strained to the substrate. Indices are on the axes of each space group's standard setting. Each crystal was relaxed beforehand in r²SCAN+rVV10 in VASP. The learned potential PET-MAD ranked its faces and endings, and with D3 chose the arrangement, and but for magnetic metals and some other magnets set the film's thinning and inner displacements and each slab's far face, which DFT holds as they are. r²SCAN+rVV10 in our DFT code (PAW, 480 eV, dipole correction) relaxed up to 6 Å on each side of the interface, and the same atoms of each slab alone, for up to three pairs of endings. The values are those of the pair with the highest work of separation less the cost of its two cuts, which is the potential's less what the bare slabs gain in DFT. Band edges are those of the unstrained bulk crystals in HSE06, plus any spin–orbit shift from r²SCAN in VASP, lined up by the atoms' potentials in each slab's middle, and followed to the interface along any field there.", "check_against_measurements": {"summary": "The valence offsets were compared with published measurements on 103 pairs, whatever face was measured, and the conduction offsets on 40, many of them derived from measured gaps. They were 0.91 and 0.93 eV off (root mean square). Half of the valence offsets were within 0.38 eV, but 19 missed by over 1 eV, and the worst by 3.9 eV. Sorted afterwards, those with a face that is said to be made neutral by a partly filled plane, or with a warning of a field, did no better than predicting no change, and those with a gap of over 6 eV were about 1.2 eV off. The work and the dipole are unchecked. About a fifth of the library was added after this comparison: most of its magnets, ordered alloys and semimetals, every crystal of over 24 atoms, and those with Pr, Nd or a noble gas.", "properties": {"valence offset": {"bar": "missed, with a mean error in a change of 0.92 eV, against a bar of 0.35 and 1.76 for predicting no change", "least_change_taken_as_resolved": "0.95 eV"}, "conduction offset": {"bar": "missed, with a mean error in a change of 0.70 eV, against a bar of 0.35 and 1.42 for predicting no change", "least_change_taken_as_resolved": "0.95 eV"}}}, "known_limit": "Our DFT code often warns that a k-mesh, which is shifted off Γ, lacks the crystal's symmetry. For 107 bulk crystals with that warning, the HSE06 gaps were within 0.1 eV of VASP's. Its effect on the slabs is untested.", "warnings": ["Only those faces of In₄Te₃ that have small cells were tried, so it may have one of lower energy.", "Nothing tests how far the two crystals would react in time, or whether this interface could be grown. Other faces, endings or oxygen contents can give very different values."], "caution": "Some of these results are doubtful; see the notes after them.", "substrate": {"formula": "In4Te3", "space_group": "Pnnm", "lattice_lengths_A": [12.834, 15.778, 4.45], "face": "(010)", "cells_in_the_ending": 1, "outer_planes_before_relaxing": "InTe, In at 1.8 Å, Te at 2.7 Å", "on_the_relaxed_bare_face": "each element's outermost atom lies at a depth of 0.0 Å for Te and 0.4 Å for In", "hse06_gap_eV": 0.47, "r2scan_rvv10_gap_without_spin_orbit_coupling_eV": 0.36, "spin_orbit_coupling_included": true, "bare_ionisation_energy_eV": 4.57, "bare_electron_affinity_eV": 4.1}, "film": {"formula": "CaGa2As2", "space_group": "R-3m", "lattice_lengths_A": [3.976, 3.976, 24.89], "face": "(11-20)", "cells_in_the_ending": 1, "outer_planes_before_relaxing": "CaGa₂As₂, CaGa₂As₂ at 2.0 Å", "on_the_relaxed_bare_face": "each element's outermost atom lies at a depth of 0.0 Å for As, 0.2 Å for Ca and 0.4 Å for Ga", "note": "The lattice lengths are the unstrained crystal's, and the bare levels the strained film's.", "hse06_gap_eV": 0.4, "r2scan_rvv10_gap_without_spin_orbit_coupling_eV": 0.18, "spin_orbit_coupling_included": true, "bare_ionisation_energy_eV": 3.31, "bare_electron_affinity_eV": 2.91}, "fit": "2 cells of CaGa₂As₂(11-20) on 2 of In₄Te₃(010), with [1-10-1] along [001], in 114.2 Å² and 204 atoms; the film is strained by +4.2% and −4.1% in the plane and +0.5% along its normal", "values": {"valence_offset_eV": 0.81, "conduction_offset_eV": 0.75, "work_of_separation_J_per_m2": 0.51, "shortest_distance_across_A": 2.67, "interface_dipole_eV": -0.45, "alignment": "a broken gap (type III), with the lower conduction edge in In₄Te₃ and the higher valence edge in CaGa₂As₂"}, "standard_errors": {"valence_offset_eV": 0.2, "conduction_offset_eV": 0.2, "interface_dipole_eV": 0.2}, "definitions": {"valence_offset_eV": "The film's valence edge less the substrate's.", "conduction_offset_eV": "The film's conduction edge less the substrate's.", "work_of_separation_J_per_m2": "The energy to part the interface into two relaxed slabs, with the film still strained.", "shortest_distance_across_A": "The shortest distance between an atom of the substrate and one of the film.", "interface_dipole_eV": "How far joining raises the film's levels against the substrate's, from where a common vacuum level puts them.", "standard_errors": "Rough allowances for tied endings, a field in a slab, charge in r²SCAN's bands or a semimetal's gap on the k-mesh. They aren't statistical, and leave out the method's own error."}, "search": ["the learned potential PET-MAD, with D3's dispersion, relaxed 32 placings, and has a work of separation of 0.53 J/m² for this one", "In₄Te₃ ends, before relaxing and in one cell of its face, in InTe, In at 1.8 Å, Te at 2.7 Å", "CaGa₂As₂ ends, before relaxing and in one cell of its face, in CaGa₂As₂, CaGa₂As₂ at 2.0 Å"], "other_endings": [], "bonding": "shortest distance across 2.67 Å (Ga–Te, the film's atom first); contacts within 1.17 times their covalent radii and 0.7 Å of both atoms' shortest: Ga–Te 1.8 per nm² at 2.67–2.79 Å, As–In 2.6 per nm² at 2.76–2.83 Å, Ga–In 0.9 per nm² at 2.92 Å, Ca–Te 1.8 per nm² at 3.09–3.22 Å", "structure": {"cell_A": [[-8.9, 0.0, 0.0], [-4.45, -12.834, 0.0], [0.0, 0.0, 64.0]], "symbols": "Te In In Te In In Te Te In In Te Te In In In In Te Te In In Te Te In In Te Te In In In In Te Te In In Te Te In In Te In In Te Te In In Te In In Te Te In In Te Te In In In In Te Te In In Te Te In In Te Te In In In In Te Te In In Te Te In In Te In In Te Ca Ga Ga As As Ca Ga Ga As As Ca Ga Ga As As Ca Ga Ga As As Ca Ga Ga As As Ca Ga Ga As As Ca Ga Ga As As Ca Ga Ga As As Ca Ga Ga As As Ca Ga Ga As As Ca Ga Ga As As Ca Ga Ga As As Ca Ga Ga As As Ca Ga Ga As As Ca Ga Ga As As Ca Ga Ga As As Ca Ga Ga As As Ca Ga Ga As As Ca Ga Ga As As Ca Ga Ga As As Ca Ga Ga As As Ca Ga Ga As As Ca Ga Ga As As Ca Ga Ga As As", "substrate_atoms": 84, "positions_from_the_learned_potential_A": [[-8.9, -4.59, 7.15], [-8.9, -1.49, 7.57], [-6.68, -4.64, 8.9], [-6.68, -1.88, 9.93], [-6.67, -6.07, 11.3], [-8.9, -1.93, 11.89], [-6.67, -11.06, 11.7], [-8.89, -4.68, 12.66], [-6.68, -8.46, 12.82], [-8.89, -12.26, 13.16], [-8.9, -8.21, 14.69], [-6.67, -1.91, 15.0], [-6.67, -5.08, 15.07], [-8.9, -10.96, 15.63], [-8.9, -1.87, 16.79], [-6.67, -7.76, 17.34], [-6.67, -10.92, 17.42], [-8.9, -4.62, 17.73], [-8.9, -0.32, 19.11], [-6.67, -4.42, 19.6], [-8.9, -8.17, 19.76], [-6.67, -1.75, 20.54], [-8.9, -10.84, 20.71], [-6.67, -6.74, 21.2], [-6.67, -11.04, 22.58], [-8.9, -4.51, 22.89], [-8.9, -1.34, 22.96], [-6.67, -8.29, 23.52], [-6.67, -4.54, 24.68], [-8.9, -11.5, 25.23], [-8.9, -8.33, 25.31], [-6.67, -1.8, 25.62], [-6.64, -5.88, 27.17], [-8.91, -2.12, 27.43], [-6.74, -10.88, 27.62], [-8.88, -4.64, 28.65], [-6.71, -8.21, 28.83], [-8.85, -12.46, 28.88], [-9.04, -8.29, 30.64], [-9.04, -11.16, 31.33], [-7.47, -5.12, 32.34], [-6.69, -10.24, 32.7], [-4.45, -4.59, 7.15], [-4.45, -1.49, 7.57], [-2.23, -4.64, 8.9], [-2.23, -1.88, 9.93], [-2.22, -6.07, 11.3], [-4.45, -1.93, 11.89], [-11.12, -11.06, 11.7], [-4.44, -4.68, 12.66], [-11.13, -8.46, 12.82], [-4.44, -12.26, 13.16], [-4.45, -8.21, 14.69], [-2.22, -1.91, 15.0], [-2.22, -5.08, 15.07], [-4.45, -10.96, 15.63], [-4.45, -1.87, 16.79], [-11.12, -7.76, 17.34], [-11.12, -10.92, 17.42], [-4.45, -4.62, 17.73], [-4.45, -0.32, 19.11], [-2.22, -4.42, 19.6], [-4.45, -8.17, 19.76], [-2.22, -1.75, 20.54], [-4.45, -10.84, 20.71], [-11.12, -6.74, 21.2], [-11.12, -11.04, 22.58], [-4.45, -4.51, 22.89], [-4.45, -1.34, 22.96], [-11.12, -8.29, 23.52], [-2.22, -4.54, 24.68], [-4.45, -11.5, 25.23], [-4.45, -8.33, 25.31], [-2.22, -1.8, 25.62], [-2.22, -5.86, 27.14], [-4.45, -2.06, 27.47], [-11.11, -11.0, 27.67], [-4.43, -4.62, 28.64], [-11.06, -8.25, 28.58], [-4.55, -12.47, 28.71], [-4.2, -8.16, 30.64], [-4.49, -11.01, 31.03], [-2.7, -7.58, 33.31], [-11.35, -12.62, 32.44], [-9.15, -11.55, 56.66], [-2.6, -2.03, 56.45], [-11.24, -8.25, 56.46], [-7.26, -0.26, 56.85], [-6.59, -9.99, 56.85], [-8.03, -8.34, 54.83], [-5.87, -11.21, 54.8], [-12.41, -11.89, 54.8], [-10.67, -9.97, 54.75], [-3.16, -0.29, 54.75], [-9.14, -11.55, 52.72], [-2.57, -1.69, 52.71], [-11.27, -8.57, 52.7], [-7.31, -0.34, 52.72], [-6.53, -9.92, 52.72], [-8.02, -8.33, 50.72], [-5.89, -11.3, 50.72], [-12.39, -11.8, 50.72], [-10.66, -9.97, 50.72], [-3.17, -0.29, 50.72], [-9.14, -11.54, 48.72], [-2.55, -1.67, 48.72], [-11.28, -8.59, 48.72], [-7.32, -0.34, 48.72], [-6.51, -9.92, 48.72], [-8.02, -8.33, 46.72], [-5.89, -11.3, 46.73], [-12.39, -11.8, 46.72], [-10.66, -9.97, 46.72], [-3.17, -0.29, 46.73], [-9.14, -11.54, 44.73], [-2.55, -1.67, 44.73], [-11.28, -8.59, 44.73], [-7.32, -0.34, 44.73], [-6.51, -9.92, 44.73], [-8.02, -8.33, 42.73], [-5.89, -11.3, 42.73], [-12.39, -11.8, 42.73], [-10.66, -9.97, 42.73], [-3.17, -0.29, 42.73], [-9.14, -11.54, 40.73], [-2.55, -1.67, 40.73], [-11.28, -8.59, 40.73], [-7.32, -0.34, 40.73], [-6.51, -9.92, 40.73], [-8.04, -8.34, 38.69], [-5.91, -11.27, 38.69], [-12.4, -11.82, 38.69], [-10.64, -10.01, 38.76], [-3.14, -0.3, 38.74], [-9.12, -11.55, 36.6], [-2.56, -1.63, 36.65], [-11.28, -8.62, 36.8], [-7.3, -0.38, 36.69], [-6.52, -9.89, 36.68], [-8.1, -8.27, 34.63], [-5.97, -11.59, 34.85], [-12.38, -11.67, 34.79], [-10.74, -9.8, 34.72], [-3.25, -0.45, 34.68], [-6.92, -5.13, 56.66], [-4.82, -8.45, 56.45], [-9.01, -1.83, 56.46], [-9.48, -6.68, 56.85], [-4.36, -3.57, 56.85], [-5.8, -1.92, 54.83], [-3.64, -4.79, 54.8], [-10.19, -5.47, 54.8], [-8.44, -3.56, 54.75], [-5.39, -6.7, 54.75], [-6.91, -5.13, 52.72], [-4.79, -8.11, 52.71], [-9.04, -2.15, 52.7], [-9.53, -6.75, 52.72], [-4.3, -3.51, 52.72], [-5.8, -1.92, 50.72], [-3.66, -4.88, 50.72], [-10.17, -5.38, 50.72], [-8.43, -3.55, 50.72], [-5.4, -6.71, 50.72], [-6.91, -5.13, 48.72], [-4.77, -8.09, 48.72], [-9.05, -2.17, 48.72], [-9.55, -6.76, 48.72], [-4.28, -3.5, 48.72], [-5.8, -1.92, 46.72], [-3.66, -4.88, 46.73], [-10.17, -5.38, 46.72], [-8.43, -3.55, 46.72], [-5.4, -6.71, 46.73], [-6.91, -5.13, 44.73], [-4.77, -8.09, 44.73], [-9.05, -2.17, 44.73], [-9.55, -6.76, 44.73], [-4.28, -3.5, 44.73], [-5.8, -1.92, 42.73], [-3.66, -4.88, 42.73], [-10.17, -5.38, 42.73], [-8.43, -3.55, 42.73], [-5.4, -6.71, 42.73], [-6.91, -5.13, 40.73], [-4.77, -8.09, 40.73], [-9.05, -2.17, 40.73], [-9.55, -6.76, 40.73], [-4.28, -3.5, 40.73], [-5.81, -1.89, 38.74], [-3.68, -4.89, 38.75], [-10.15, -5.35, 38.72], [-8.41, -3.55, 38.73], [-5.43, -6.7, 38.75], [-6.87, -5.15, 36.62], [-4.76, -8.05, 36.73], [-9.07, -2.28, 36.62], [-9.58, -6.74, 36.72], [-4.35, -3.44, 36.79], [-5.83, -1.84, 34.62], [-3.53, -5.02, 35.18], [-10.09, -5.45, 34.56], [-8.35, -3.6, 34.57], [-5.16, -6.76, 34.56]], "relaxed_positions_A": [[-8.9, -4.59, 7.15], [-8.9, -1.49, 7.57], [-6.68, -4.64, 8.9], [-6.68, -1.88, 9.93], [-6.67, -6.07, 11.3], [-8.9, -1.93, 11.89], [-6.67, -11.06, 11.7], [-8.89, -4.68, 12.66], [-6.68, -8.46, 12.82], [-8.89, -12.26, 13.16], [-8.9, -8.21, 14.69], [-6.67, -1.91, 15.0], [-6.67, -5.08, 15.07], [-8.9, -10.96, 15.63], [-8.9, -1.87, 16.79], [-6.67, -7.76, 17.34], [-6.67, -10.92, 17.42], [-8.9, -4.62, 17.73], [-8.9, -0.32, 19.11], [-6.67, -4.42, 19.6], [-8.9, -8.17, 19.76], [-6.67, -1.75, 20.54], [-8.9, -10.84, 20.71], [-6.67, -6.74, 21.2], [-6.67, -11.04, 22.58], [-8.9, -4.51, 22.89], [-8.9, -1.34, 22.96], [-6.67, -8.29, 23.52], [-6.67, -4.54, 24.68], [-8.9, -11.5, 25.23], [-8.9, -8.33, 25.31], [-6.67, -1.8, 25.62], [-6.64, -5.84, 27.21], [-8.9, -2.08, 27.43], [-6.74, -10.83, 27.59], [-8.9, -4.58, 28.66], [-6.69, -8.19, 28.84], [-8.83, -12.44, 28.89], [-9.03, -8.33, 30.59], [-9.02, -11.18, 31.37], [-7.41, -5.22, 32.45], [-6.67, -10.23, 32.69], [-4.45, -4.59, 7.15], [-4.45, -1.49, 7.57], [-2.23, -4.64, 8.9], [-2.23, -1.88, 9.93], [-2.22, -6.07, 11.3], [-4.45, -1.93, 11.89], [-11.12, -11.06, 11.7], [-4.44, -4.68, 12.66], [-11.13, -8.46, 12.82], [-4.44, -12.26, 13.16], [-4.45, -8.21, 14.69], [-2.22, -1.91, 15.0], [-2.22, -5.08, 15.07], [-4.45, -10.96, 15.63], [-4.45, -1.87, 16.79], [-11.12, -7.76, 17.34], [-11.12, -10.92, 17.42], [-4.45, -4.62, 17.73], [-4.45, -0.32, 19.11], [-2.22, -4.42, 19.6], [-4.45, -8.17, 19.76], [-2.22, -1.75, 20.54], [-4.45, -10.84, 20.71], [-11.12, -6.74, 21.2], [-11.12, -11.04, 22.58], [-4.45, -4.51, 22.89], [-4.45, -1.34, 22.96], [-11.12, -8.29, 23.52], [-2.22, -4.54, 24.68], [-4.45, -11.5, 25.23], [-4.45, -8.33, 25.31], [-2.22, -1.8, 25.62], [-2.22, -5.84, 27.16], [-4.44, -2.03, 27.47], [-11.11, -10.99, 27.65], [-4.42, -4.56, 28.66], [-11.06, -8.26, 28.55], [-4.57, -12.44, 28.73], [-4.19, -8.18, 30.61], [-4.48, -11.0, 31.05], [-2.68, -7.54, 33.41], [-11.36, -12.61, 32.41], [-9.16, -11.54, 56.66], [-2.6, -2.02, 56.45], [-11.24, -8.24, 56.45], [-7.26, -0.25, 56.85], [-6.59, -9.98, 56.85], [-8.04, -8.33, 54.83], [-5.87, -11.2, 54.8], [-12.42, -11.88, 54.8], [-10.68, -9.96, 54.75], [-3.17, -0.28, 54.75], [-9.15, -11.54, 52.72], [-2.57, -1.68, 52.71], [-11.27, -8.56, 52.7], [-7.31, -0.33, 52.72], [-6.53, -9.91, 52.72], [-8.03, -8.32, 50.72], [-5.89, -11.29, 50.72], [-12.4, -11.79, 50.72], [-10.67, -9.96, 50.72], [-3.18, -0.28, 50.72], [-9.14, -11.53, 48.72], [-2.55, -1.66, 48.72], [-11.29, -8.58, 48.72], [-7.33, -0.33, 48.72], [-6.51, -9.91, 48.72], [-8.03, -8.32, 46.72], [-5.89, -11.29, 46.73], [-12.4, -11.79, 46.72], [-10.67, -9.96, 46.72], [-3.18, -0.28, 46.73], [-9.14, -11.53, 44.73], [-2.55, -1.66, 44.73], [-11.29, -8.58, 44.73], [-7.33, -0.33, 44.73], [-6.51, -9.91, 44.73], [-8.03, -8.32, 42.73], [-5.89, -11.29, 42.73], [-12.4, -11.79, 42.73], [-10.67, -9.96, 42.73], [-3.18, -0.28, 42.73], [-9.14, -11.53, 40.73], [-2.55, -1.66, 40.73], [-11.29, -8.58, 40.73], [-7.33, -0.33, 40.73], [-6.51, -9.91, 40.73], [-8.04, -8.34, 38.71], [-5.92, -11.27, 38.71], [-12.41, -11.8, 38.71], [-10.64, -9.99, 38.75], [-3.16, -0.29, 38.72], [-9.11, -11.56, 36.63], [-2.56, -1.63, 36.66], [-11.26, -8.61, 36.79], [-7.32, -0.37, 36.69], [-6.52, -9.88, 36.67], [-8.11, -8.32, 34.65], [-5.98, -11.6, 34.88], [-12.39, -11.65, 34.82], [-10.72, -9.82, 34.71], [-3.25, -0.45, 34.68], [-6.93, -5.12, 56.66], [-4.83, -8.44, 56.45], [-9.02, -1.82, 56.45], [-9.49, -6.67, 56.85], [-4.37, -3.57, 56.85], [-5.81, -1.91, 54.83], [-3.65, -4.78, 54.8], [-10.2, -5.46, 54.8], [-8.45, -3.55, 54.75], [-5.39, -6.69, 54.75], [-6.92, -5.12, 52.72], [-4.8, -8.1, 52.71], [-9.05, -2.14, 52.7], [-9.54, -6.74, 52.72], [-4.31, -3.5, 52.72], [-5.81, -1.91, 50.72], [-3.67, -4.87, 50.72], [-10.17, -5.37, 50.72], [-8.44, -3.54, 50.72], [-5.4, -6.7, 50.72], [-6.92, -5.12, 48.72], [-4.78, -8.08, 48.72], [-9.06, -2.16, 48.72], [-9.55, -6.75, 48.72], [-4.29, -3.49, 48.72], [-5.81, -1.91, 46.72], [-3.67, -4.87, 46.73], [-10.17, -5.37, 46.72], [-8.44, -3.54, 46.72], [-5.4, -6.7, 46.73], [-6.92, -5.12, 44.73], [-4.78, -8.08, 44.73], [-9.06, -2.16, 44.73], [-9.55, -6.75, 44.73], [-4.29, -3.49, 44.73], [-5.81, -1.91, 42.73], [-3.67, -4.87, 42.73], [-10.17, -5.37, 42.73], [-8.44, -3.54, 42.73], [-5.4, -6.7, 42.73], [-6.92, -5.12, 40.73], [-4.78, -8.08, 40.73], [-9.06, -2.16, 40.73], [-9.55, -6.75, 40.73], [-4.29, -3.49, 40.73], [-5.84, -1.88, 38.76], [-3.68, -4.89, 38.76], [-10.15, -5.34, 38.73], [-8.41, -3.55, 38.71], [-5.43, -6.7, 38.73], [-6.88, -5.12, 36.63], [-4.75, -8.06, 36.73], [-9.07, -2.26, 36.63], [-9.57, -6.72, 36.71], [-4.35, -3.42, 36.79], [-5.83, -1.81, 34.66], [-3.58, -5.0, 35.19], [-10.11, -5.34, 34.64], [-8.36, -3.57, 34.54], [-5.15, -6.75, 34.54]], "largest_force_eV_per_A": 0.054}, "notes_on_the_results": {"warnings": ["In r²SCAN's narrower gaps the two crystals' bands overlap, so charge that passes between them may make the offsets too small.", "The joined cell has rearranged, moving an atom of In in In₄Te₃ by 2.7 Å, and another search could end elsewhere.", "The crystals have begun to react or mix, and the values include that. These atoms have lost at least half of their shortest bonds to their own crystal, and are bonded to the other: 1 In of In₄Te₃ (from Te to As)."]}, "run_times": ["structure search with the learned potential PET-MAD and D3 (204 atoms): 587 s on 16 vCPUs (AMD EPYC).", "r²SCAN+rVV10 potentials and edges of a bulk crystal in our DFT code, 2 runs (5 to 28 atoms): 6 to 22 s each on 16 vCPUs (AMD EPYC, Intel Xeon).", "HSE06 band edges of a bulk crystal in our DFT code (28 atoms): 15 s on 60 vCPUs (AMD EPYC).", "HSE06 band edges of a bulk crystal in our DFT code (5 atoms): 18 s on 16 vCPUs (AMD EPYC).", "r²SCAN+rVV10 relaxation of a slab in our DFT code, 3 runs (84 to 204 atoms): 93 to 1,448 s each on 16 vCPUs (AMD EPYC, Intel Xeon).", "r²SCAN+rVV10 single point of a slab in our DFT code (204 atoms): 442 s on 60 vCPUs (Intel Xeon).", "r²SCAN+rVV10 single point of a slab in our DFT code, 2 runs (84 to 120 atoms): 98 to 176 s each on 16 vCPUs (Intel Xeon)."]}